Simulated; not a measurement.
{"formula": "BaAl2GeS6", "space_group": "P1", "property": "infrared spectrum", "method": {"name": "r²SCAN, from the harmonic vibrations at Γ and the Born charges", "program": "dft", "known_error": "In our tests of r²SCAN on 200 measured infrared and Raman lines of 41 crystals, half of the frequencies were within 1.6% and nine in ten within 7%, soft ones worst, but no intensity was compared with a measurement."}, "notes": ["By symmetry, the optical modes are 27A, seen in both Raman and infrared spectra.", "Only a few kinds of bond are examined in naming a mode's motion, so it may also stretch others.", "The lines are at their harmonic, transverse frequencies. Stability away from Γ wasn't calculated. Intensities are areas, averaged over directions and for a mole of the formula as it's written. A relative one has the largest as 100. Only the main shares of the kinetic energy are given.", "The remaining notes are on the crystal's structure and ground state.", "The gap in r²SCAN is typically 20 to 30% too narrow, by our tests."], "values": {"infrared_active_lines": 27, "strongest_line_cm-1": 454, "its_intensity_km_per_mol": 657, "total_intensity_km_per_mol": 3806, "highest_polar_longitudinal_frequency_cm-1": 505, "lines": [{"frequency_cm-1": 54, "symmetry": "A", "relative_intensity": 13, "raman_active": true, "kinetic_energy": "Ba 69%, S 17%"}, {"frequency_cm-1": 56, "symmetry": "A", "relative_intensity": 12, "raman_active": true, "kinetic_energy": "Ba 69%, S 17%"}, {"frequency_cm-1": 65, "symmetry": "A", "relative_intensity": 14, "raman_active": true, "kinetic_energy": "Ba 69%, S 19%"}, {"frequency_cm-1": 114, "symmetry": "A", "relative_intensity": 1, "raman_active": true, "kinetic_energy": "S 75%"}, {"frequency_cm-1": 127, "symmetry": "A", "relative_intensity": 4, "raman_active": true, "kinetic_energy": "S 75%"}, {"frequency_cm-1": 131, "symmetry": "A", "relative_intensity": 2, "raman_active": true, "kinetic_energy": "S 80%"}, {"frequency_cm-1": 135, "symmetry": "A", "relative_intensity": 2, "raman_active": true, "kinetic_energy": "S 81%"}, {"frequency_cm-1": 138, "symmetry": "A", "relative_intensity": 3, "raman_active": true, "kinetic_energy": "S 94%"}, {"frequency_cm-1": 147, "symmetry": "A", "relative_intensity": 3, "raman_active": true, "kinetic_energy": "S 73%"}, {"frequency_cm-1": 174, "symmetry": "A", "relative_intensity": 15, "raman_active": true, "kinetic_energy": "S 65%, Ge 28%"}, {"frequency_cm-1": 192, "symmetry": "A", "relative_intensity": 10, "raman_active": true, "kinetic_energy": "S 74%, Al 18%"}, {"frequency_cm-1": 197, "symmetry": "A", "relative_intensity": 6, "raman_active": true, "kinetic_energy": "S 69%, Al 20%"}, {"frequency_cm-1": 204, "symmetry": "A", "relative_intensity": 6, "raman_active": true, "kinetic_energy": "S 75%, Al 17%"}, {"frequency_cm-1": 215, "symmetry": "A", "relative_intensity": 5, "raman_active": true, "kinetic_energy": "S 63%, Al 36%"}, {"frequency_cm-1": 223, "symmetry": "A", "relative_intensity": 2, "raman_active": true, "kinetic_energy": "S 62%, Al 25%"}, {"frequency_cm-1": 317, "symmetry": "A", "relative_intensity": 1, "raman_active": true, "kinetic_energy": "S 96%"}, {"frequency_cm-1": 345, "symmetry": "A", "relative_intensity": 15, "raman_active": true, "kinetic_energy": "S 87%"}, {"frequency_cm-1": 366, "symmetry": "A", "relative_intensity": 4, "raman_active": true, "kinetic_energy": "S 95%", "motion": "stretches Ge–S"}, {"frequency_cm-1": 379, "symmetry": "A", "relative_intensity": 55, "raman_active": true, "kinetic_energy": "S 72%, Ge 26%", "motion": "stretches Ge–S"}, {"frequency_cm-1": 395, "symmetry": "A", "relative_intensity": 62, "raman_active": true, "kinetic_energy": "S 70%, Ge 21%", "motion": "stretches Ge–S"}, {"frequency_cm-1": 400, "symmetry": "A", "relative_intensity": 44, "raman_active": true, "kinetic_energy": "S 70%, Ge 27%", "motion": "stretches Ge–S"}, {"frequency_cm-1": 407, "symmetry": "A", "relative_intensity": 15, "raman_active": true, "kinetic_energy": "Al 46%, S 44%", "motion": "stretches Al–S"}, {"frequency_cm-1": 422, "symmetry": "A", "relative_intensity": 64, "raman_active": true, "kinetic_energy": "Al 55%, S 42%", "motion": "stretches Al–S"}, {"frequency_cm-1": 451, "symmetry": "A", "relative_intensity": 23, "raman_active": true, "kinetic_energy": "Al 53%, S 45%", "motion": "stretches Al–S"}, {"frequency_cm-1": 454, "symmetry": "A", "relative_intensity": 100, "raman_active": true, "kinetic_energy": "Al 60%, S 40%", "motion": "stretches Al–S"}, {"frequency_cm-1": 464, "symmetry": "A", "relative_intensity": 59, "raman_active": true, "kinetic_energy": "Al 56%, S 44%", "motion": "stretches Al–S"}, {"frequency_cm-1": 479, "symmetry": "A", "relative_intensity": 38, "raman_active": true, "kinetic_energy": "Al 69%, S 31%", "motion": "stretches Al–S"}]}, "structure": {"cell": {"a": 6.237, "b": 6.273, "c": 6.379, "alpha": 99.54, "beta": 102.23, "gamma": 99.3}, "sites": [["Ba", "1a", 0, 0, 0], ["Al", "1a", 0.2039, 0.4771, 0.5888], ["Al", "1a", 0.4669, 0.6142, 0.1742], ["Ge", "1a", 0.6193, 0.1909, 0.4481], ["S", "1a", 0.1377, 0.5661, 0.2599], ["S", "1a", 0.2957, 0.1409, 0.5404], ["S", "1a", 0.4289, 0.7396, 0.8628], ["S", "1a", 0.5686, 0.2819, 0.1229], ["S", "1a", 0.7464, 0.8777, 0.4145], ["S", "1a", 0.8879, 0.4154, 0.7156]], "relaxed_in": "r²SCAN", "starting_structure": "a guess, made by putting other elements into another crystal's structure, and relaxing or resizing it with learned potentials"}, "ground_state": {"method": "r²SCAN", "program": "dft", "energy_above_hull_meV_per_atom": 6, "magnetic_order": "none"}, "notes_on_the_results": {"notes": ["The Born charges, as means over directions and each element's atoms, are 2.97 for Ba, 2.50 for Al, 2.72 for Ge and −1.78 for S. A line's dipole needn't follow from the mean Born charges, since their principal values run from −2.69 to −1.23 for S."]}, "run_times": {"this_property": ["r²SCAN DFPT Γ-point phonons, permittivity and Born charges with their ground state (10 atoms, 48 k-points, further k-points of its own for the field's response): 33 s on 16 vCPUs (AMD EPYC)."]}}